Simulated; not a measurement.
{"kind": "the pinning of a ferroelectric domain wall by a point defect", "material": "Hf₀.₅Zr₀.₅O₂ (ordered, in planes that alternate along a)", "phase": "the polar orthorhombic phase (Pca2₁), with its long axis a, its polar and spacer layers of oxygen stacked along b, and its polar axis c. Its non-polar parent is taken as the cubic fluorite", "condition": "on its own relaxed lattice", "wall": "head-to-tail 90° wall on (011), a twin that exchanges b and c, by the operation (a,c,b)", "domains": "B is A under the operation (a,c,b) about a cation's site of the cubic fluorite. The tetragonal pattern is the oxygen columns' alternating shift along a.", "route": "As the wall moves, each oxygen stays within its own tetrahedron of cations.", "defect": "a vacancy of O, with a charge of +2", "site": "at (0.25, 0.75, 0.75) of the non-polar parent's cell. The oxygen's site has 3 cation neighbours in A and 3 in B", "method": "Plane-wave PAW DFT at 0 K, with no applied field and no zero-point energy, in the DFT code, whose builds are named with the runs below. The main method is r²SCAN+rVV10, on whose forces the structures were relaxed. The periodic cell has 264 sites and two walls, and is 39 Å long. Its vectors are held at the clean cell's, midway through a step. The defect repeats every 8.9 Å along the wall, one to 75 Å², and every energy is for that area. A uniform background balances its charge, with no correction. Its images make a charged sheet, whose field can attract a wall that is more polarisable than a domain. One wall was put at 4 places, 3.6 Å apart. At each, the defect began on its own site, wherever the switching had carried that, and its diffusion wasn't searched. Deep in a domain the defect lies 11.0 Å or more from either wall. Each time DFT relaxed it, the learned potential PET-MAD then relaxed 11 shaken copies, and DFT tried the lowest other forms that it found, and those from the wall's other places, if any. PET-MAD also relaxed up to 23 starts each time with one nearby oxygen moved by about 1 Å. DFT tried up to three low forms from those, and any like forms from the other places, short of a hop, which lowered none of the structures. Switching carries the defect along, and a wall that leaves it behind wasn't calculated. A wall's stated distance leaves out any slide or lean of under a fifth of a step. At its lowest place, the host's moves and any empty site count from a clean cell whose wall lies only about there, which can shift them by 0.1 Å or more. A climbing elastic band joins each place to the next. It began on the clean wall's path, and on another too where PET-MAD found a lower one from other orders of the moving rows. The values in r²SCAN, PBEsol, LDA and HSE06 are single points on the main method's structures, stretched to each one's own lattice, which tend to agree better than separate relaxations would. The DFT code's energies are on a shifted 2×2×1 k-mesh, at a cutoff of 540 eV (510 in HSE06). Its search for lower electronic states was on for each of those points, which were closed shells, without spin.", "no_result": "Even from the middle of a domain the defect moved a wall or reversed distant rows, so this cell has no state to measure its binding from.", "run_times": ["r²SCAN+rVV10 relaxation of the unit cell, with starts or steps proposed by the learned potential PET-MAD, and its Berry phases (12 atoms): 67 s on 8 vCPUs (AMD EPYC).", "r²SCAN+rVV10 relaxations and elastic bands of a clean wall in the DFT code, with starts or steps proposed by the learned potential PET-MAD and a rough term for long-range fields (132 atoms): 2,234 s on 16 vCPUs (AMD EPYC).", "r²SCAN+rVV10 single points, with a search for lower electronic states, 3 runs (132 to 264 atoms): 2,261 to 3,320 s each on 16 vCPUs (Intel Xeon).", "r²SCAN+rVV10 relaxations and elastic bands of the clean wall in the defect's cell, in the DFT code, with starts or steps proposed by the learned potential PET-MAD (264 atoms): 5,645 s on 32 vCPUs (Intel Xeon).", "r²SCAN+rVV10 relaxations of the defect with the wall at one place, in the DFT code, with starts or steps proposed by the learned potential PET-MAD, 6 runs (263 atoms): 654 to 1,772 s each on 16 vCPUs (AMD EPYC, Intel Xeon).", "r²SCAN+rVV10 relaxations, where the defect's forms at the wall's places differed, from each other's, 6 runs (263 atoms): 5 to 3,186 s each on 16 vCPUs (AMD EPYC, Intel Xeon).", "a search by the learned potential PET-MAD for forms of the defect with one anion moved far, and r²SCAN+rVV10 relaxations in the DFT code of any low ones, 6 runs: 250 to 522 s each on 16 vCPUs (AMD EPYC, Intel Xeon).", "r²SCAN relaxation of the unit cell, with starts or steps proposed by the learned potential PET-MAD, and its Berry phases (12 atoms): 382 s on 8 vCPUs (Intel Xeon).", "r²SCAN single points, with a search for lower electronic states, 2 runs (263 to 264 atoms): 1,481 to 1,920 s each on 16 vCPUs (AMD EPYC, Intel Xeon).", "PBEsol relaxation of the unit cell, with starts or steps proposed by the learned potential PET-MAD, and its Berry phases (12 atoms): 91 s on 8 vCPUs (AMD EPYC).", "PBEsol single points, with a search for lower electronic states, 2 runs (263 to 264 atoms): 416 to 462 s each on 16 vCPUs (AMD EPYC, Intel Xeon).", "LDA relaxation of the unit cell, with starts or steps proposed by the learned potential PET-MAD, and its Berry phases (12 atoms): 161 s on 8 vCPUs (Intel Xeon).", "LDA single points, with a search for lower electronic states, 2 runs (263 to 264 atoms): 340 to 632 s each on 16 vCPUs (AMD EPYC).", "HSE06 relaxation of the unit cell, with starts or steps proposed by the learned potential PET-MAD (12 atoms): 289 s on 8 vCPUs (Intel Xeon).", "HSE06 single points, with a search for lower electronic states, 2 runs (263 to 264 atoms): 5,878 to 8,632 s each on 32 vCPUs (Intel Xeon)."]}